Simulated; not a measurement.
{"property": "nucleation of a metal on a surface: a small cluster, flat against heaped", "metal": "Re", "atoms": 2, "substrate": "a free monolayer of MoS₂, with one top S in 16 missing", "series": ["Re clusters on a free monolayer of MoS₂, with one top S in 16 missing, by the number of atoms", "Clusters of 2 atoms on a free monolayer of MoS₂, with one top S in 16 missing, by the metal", "Clusters of 2 Re atoms, by the substrate"], "slab": "The sheet has the bulk crystal's lattice, and one atom is held so that it can't drift. Its cell has 47 atoms.", "method": "Plane-wave PAW DFT, with a dipole correction, a 2×2 k-mesh and 0.03 eV of Gaussian smearing, from which the energies are extrapolated to none. r²SCAN+rVV10 (cutoff 450 eV) chose the structures. PBEsol (420 eV) and rev-vdW-DF2 (420 eV) relaxed those again wherever they give a value, with no wider search. All are on r²SCAN+rVV10's lattice. HSE06+D3(BJ) (420 eV) gives single points on r²SCAN+rVV10's structures. In the DFT code each final energy had a search for lower electronic states with collinear spins, which doesn't try every magnetic order. There is no spin–orbit, zero-point or thermal term, and no vibrations were calculated. The free atom is in each method's lowest state, which needn't be the real atom's.", "search": "The learned potentials PET-MAD-S v1.6.0 and PET-OMat-S v1.0.0 (with D3) and a third one relaxed 350 random, grown and altered starts, and any that split or came within 4.3 Å of its periodic image was dropped. r²SCAN+rVV10 at 450 eV on a 1×1 k-mesh shifted off Γ began to relax 20 of their low structures, and went on with 6, of which 4 had the full settings. A potential also chose some of the relaxations' steps, but every structure here ends on DFT's own forces (at most 0.06 eV/Å, or 0.08 in the other relaxed methods).", "definitions": "A cluster is heaped if an atom sits on top of others, or stands over 1.2 Å above one and clearly further from the slab, so an upright one counts. Any other is called flat, and can be tilted, puckered or even three-dimensional. Either may be a saddle. One under which a bond of the slab has parted counts apart, as reacted. Reactions, alloying and defects weren't searched for. But for their difference, the energies are of the lower of flat and heaped, and a positive binding is a gain.", "known_errors": "This method missed our own marks against measurements. In r²SCAN+rVV10, dimers' binding on metals had a median error of 47% (0.09 eV; always guessing the measured median gives 34%), too strong in 6 of 14, with the right sign in 10 of 11 changes over 0.1 eV. Lone atoms' binding, nearly all on metals, had a median error of 26% (0.53 eV; always guessing the measured median gives 15%), too strong in 21 of 26, with the right sign in 48 of 62 changes over 0.1 eV. Whether the flat cluster of six is the lower gave the observed wetting in 50 of 59 pairs, and wrongly said 'wets' in 9 and 'does not wet' in 0, while guessing that metals alone are wetted gets 50. No nitride, silica or passivated face was among these. A search of twice the effort from another seed, on 25 random pairs of this sort, ended over 0.1 eV lower for 8 of 129 structures and as much higher for 1 (by at most 1.2 eV, or 11% of that one's binding against free atoms). It found 6 forms that the first hadn't, and missed 3. With a denser mesh (and a metal one layer thicker) or a wider sheet, the binding per atom of 12 clusters of four against free atoms moved by at most 0.09 eV (2%). Heaped less flat moved by at most 0.11 eV (10% of its mean size), but for one case whose new search missed the lowest heap, by 2.0 eV.", "doubts": ["The lone adatom sits in the cell's one vacancy, so a binding against lone adatoms or smaller clusters sets one cluster on one vacancy against parts that each have their own. It's far weaker than the binding of an atom that arrives over the perfect sheet, and a negative value doesn't mean that the atoms repel.", "Some of these results are doubtful; see the notes after them."], "note": "Its flat form's atoms differ in height by 1.0 Å, so that form isn't a level layer.", "energies_eV": {"heaped less flat, for the whole cluster (positive if flat is lower)": {"r²SCAN+rVV10": 2.87, "PBEsol": 3.2, "rev-vdW-DF2": 2.84, "HSE06+D3(BJ)": 2.71}, "binding per atom, against lone adatoms": {"r²SCAN+rVV10": -0.14, "PBEsol": 0.33, "rev-vdW-DF2": 0.22, "HSE06+D3(BJ)": -0.63}, "binding of the last atom, against a lone adatom": {"r²SCAN+rVV10": -0.28, "PBEsol": 0.67, "rev-vdW-DF2": 0.43, "HSE06+D3(BJ)": -1.26}, "energy per atom over the bulk metal": {"r²SCAN+rVV10": 3.38, "PBEsol": 3.32, "rev-vdW-DF2": 3.26}, "binding per atom, against free atoms": {"r²SCAN+rVV10": 4.58, "PBEsol": 5.46, "rev-vdW-DF2": 4.82, "HSE06+D3(BJ)": 4.37}}, "agreement_on_the_sign": {"heaped less flat, for the whole cluster (positive if flat is lower)": "all 4 methods agree", "binding per atom, against lone adatoms": "the methods disagree"}, "reacted_over_the_lowest_intact_in_r²SCAN+rVV10_eV": -0.69, "structures_in_r²SCAN+rVV10": {"surface_cell_ang": [[12.69, 0.0], [-6.35, 10.99]], "flat": {"shape": "a line", "raised_atoms": 0, "distances_between_neighbours_ang": [2.26], "each_atom's_nearest_in_the_slab_ang": ["S 2.33, S 2.34, Mo 2.68", "Mo 2.53, Mo 2.53, S 2.55, S 2.55, Mo 2.84"], "heights_over_the_clean_slab's_highest_atom_but_H_ang": [1.17, 0.15], "largest_move_of_a_slab_atom_but_H_ang": 0.22, "bader_charge_e": 0.48, "atoms'_Hirshfeld_moments_muB": [1.5, -0.2], "moment_of_the_cell_muB": 2.0, "highest_filled_and_lowest_empty_level_on_the_mesh_from_the_vacuum_eV": [-4.89, -4.41], "binding_within_the_cluster_lifted_off_and_frozen_eV": 2.7, "binding_of_that_frozen_cluster_to_the_slab_eV": 6.46, "distance_to_its_periodic_image_ang": 11.0, "atoms_from_its_middle_ang": ["Re 0.00 -1.01 0.51", "Re 0.00 1.01 -0.51"], "nearest_slab_atoms_ang": ["S 1.64 -2.31 -0.52", "S -1.64 -2.31 -0.52", "Mo 1.72 1.30 -2.35", "Mo -1.72 1.30 -2.35", "S 1.55 3.03 -0.62", "S -1.55 3.03 -0.62", "Mo 0.00 -1.31 -2.15", "S -3.22 0.38 -0.72", "S 3.22 0.38 -0.72", "S 0.00 0.40 -3.81"]}, "heaped": {"shape": "a line", "raised_atoms": 1, "distances_between_neighbours_ang": [2.15], "each_atom's_nearest_in_the_slab_ang": ["S 3.94", "S 2.37, S 2.39, S 2.40"], "heights_over_the_clean_slab's_highest_atom_but_H_ang": [3.63, 1.49], "largest_move_of_a_slab_atom_but_H_ang": 0.12, "bader_charge_e": 0.69, "atoms'_Hirshfeld_moments_muB": [2.6, -1.1], "moment_of_the_cell_muB": 2.0, "highest_filled_and_lowest_empty_level_on_the_mesh_from_the_vacuum_eV": [-4.45, -3.95], "binding_within_the_cluster_lifted_off_and_frozen_eV": 2.99, "binding_of_that_frozen_cluster_to_the_slab_eV": 3.3, "distance_to_its_periodic_image_ang": 12.7, "atoms_from_its_middle_ang": ["Re 0.00 0.11 1.07", "Re 0.00 -0.11 -1.07"], "nearest_slab_atoms_ang": ["S 0.06 1.78 -2.50", "S 1.71 -0.98 -2.50", "S -1.70 -0.96 -2.54", "Mo 0.06 -0.07 -4.09"]}, "reacted": {"shape": "a line", "distances_between_neighbours_ang": [2.48], "each_atom's_nearest_in_the_slab_ang": ["S 2.27, S 2.41, Mo 2.49", "S 2.37, S 2.40, Mo 2.55, Mo 2.69"], "heights_over_the_clean_slab's_highest_atom_but_H_ang": [0.32, 0.26], "slab_bonds_parted": {"Mo–S": 3}, "largest_move_of_a_slab_atom_but_H_ang": 2.81, "bader_charge_e": 0.88, "atoms'_Hirshfeld_moments_muB": [-0.5, 0.7], "moment_of_the_cell_muB": 0.0, "highest_filled_and_lowest_empty_level_on_the_mesh_from_the_vacuum_eV": [-5.43, -4.94], "distance_to_its_periodic_image_ang": 10.4, "atoms_from_its_middle_ang": ["Re 0.18 -1.22 0.03", "Re -0.18 1.22 -0.03"], "nearest_slab_atoms_ang": ["S 0.28 0.00 1.94", "S 2.20 1.37 -0.28", "S -2.21 -1.33 -0.31", "Mo -0.77 -0.38 -2.11", "Mo 0.86 2.40 -2.05", "Mo 0.79 -3.16 -1.94", "S -0.72 -3.94 -0.27", "Mo 2.27 -0.45 -1.85", "Mo -2.25 2.33 -1.83", "S 0.78 4.12 -0.36"]}}, "states_in_HSE06+D3(BJ)": {"flat": {"moment_of_the_cell_muB": 2.0, "highest_filled_and_lowest_empty_level_on_the_mesh_from_the_vacuum_eV": [-5.01, -4.19]}, "heaped": {"moment_of_the_cell_muB": 2.0, "highest_filled_and_lowest_empty_level_on_the_mesh_from_the_vacuum_eV": [-4.86, -3.68]}, "clean slab": {"band_edges_from_the_vacuum_on_a_3x3_mesh_through_Gamma_eV": [-6.25, -4.62]}, "D3's_part_of_heaped_less_flat_which_can_jump_with_coordination_eV": 0.46}, "lone_adatom": {"binding_against_the_free_atom_eV": {"r²SCAN+rVV10": 4.72, "PBEsol": 5.13, "rev-vdW-DF2": 4.6, "HSE06+D3(BJ)": 5.0}, "in_r²SCAN+rVV10": {"each_atom's_nearest_in_the_slab_ang": ["Mo 2.62, Mo 2.62, Mo 2.62"], "heights_over_the_clean_slab's_highest_atom_but_H_ang": [0.23], "largest_move_of_a_slab_atom_but_H_ang": 0.11, "bader_charge_e": 0.21, "atoms'_Hirshfeld_moments_muB": [2.7], "moment_of_the_cell_muB": 3.0, "highest_filled_and_lowest_empty_level_on_the_mesh_from_the_vacuum_eV": [-5.54, -4.0]}}, "free_atom's_unpaired_electrons": {"r²SCAN+rVV10": 5.0, "PBEsol": 5.0, "rev-vdW-DF2": 5.0, "HSE06+D3(BJ)": 5.0}, "bulk_metal_cohesive_energy_eV": {"r²SCAN+rVV10": 7.96, "PBEsol": 8.79, "rev-vdW-DF2": 8.08}, "clean_slab_in_r²SCAN+rVV10": {"band_edges_from_the_vacuum_on_a_3x3_mesh_through_Gamma_eV": [-6.02, -4.85]}, "notes_on_the_results": {"doubts": ["Only the flat cluster has an atom in the vacancy, so heaped less flat is largely the vacancy's binding, and not a preference of shape.", "With 2 Re a reacted structure lies lower in r²SCAN+rVV10, so the intact ones that the energies use are only metastable."]}, "run_times": ["relaxations with a learned potential, and not DFT, 6 runs (48 to 49 atoms): 1 to 8 s each on one shared H100.", "search for a cluster's structures on the learned potential PET-MAD-S v1.6.0, 2 runs (48 to 49 atoms): 104 to 226 s each on 8 vCPUs (AMD EPYC).", "search for a cluster's structures on the learned potential PET-OMat-S v1.0.0, 2 runs (48 to 49 atoms): 59 to 217 s each on 8 vCPUs (AMD EPYC, Intel Xeon).", "r²SCAN+rVV10 points of a first look at a cluster, in the DFT code, 10 runs (48 to 49 atoms): 12 to 18 s each on one H100.", "r²SCAN+rVV10 points of a first look at a cluster (first steps chosen on PET-MAD-S v1.6.0, corrected to them), in the DFT code, 7 runs (48 to 49 atoms): 19 to 24 s each on one H100.", "r²SCAN+rVV10 points of a first look at a cluster (first steps chosen on PET-OMat-S v1.0.0, corrected to them), in the DFT code, 6 runs (48 to 49 atoms): 17 to 22 s each on one H100.", "r²SCAN+rVV10 points that relax a cluster (first steps chosen on PET-MAD-S v1.6.0, corrected to them), in the DFT code, 3 runs (48 to 49 atoms): 17 to 22 s each on one H100.", "r²SCAN+rVV10 points that relax a cluster, in the DFT code, 4 runs (49 atoms): 13 to 16 s each on one H100.", "r²SCAN+rVV10 points that relax a cluster, with the search for lower states (first steps chosen on PET-MAD-S v1.6.0, corrected to them), in the DFT code, 3 runs (48 to 49 atoms): 24 to 31 s each on one H100.", "r²SCAN+rVV10 points that relax a cluster, with the search for lower states, in the DFT code, 2 runs (49 atoms): 21 to 24 s each on one H100.", "PBEsol points that relax a cluster, with the search for lower states (first steps chosen on PET-MAD-S v1.6.0, corrected to them), in the DFT code, 2 runs (48 to 49 atoms): 20 to 21 s each on one H100.", "rev-vdW-DF2 points that relax a cluster, with the search for lower states (first steps chosen on PET-MAD-S v1.6.0, corrected to them), in the DFT code, 2 runs (48 to 49 atoms): 20 to 23 s each on one H100.", "HSE06+D3(BJ) single point of a cluster on its slab, with the search for lower states, in the DFT code, 3 runs (48 to 49 atoms): 25 to 62 s each on one H100.", "r²SCAN+rVV10 single points of a cluster lifted off its slab, with the search for lower states, in the DFT code, 2 runs (2 atoms): 17 to 21 s each on one H100.", "PBEsol points that relax a cluster, with the search for lower states, in the DFT code (49 atoms): 21 s on one H100.", "rev-vdW-DF2 points that relax a cluster, with the search for lower states, in the DFT code (49 atoms): 26 s on one H100.", "r²SCAN+rVV10 relaxation of a clean slab (47 atoms): 125 s on 16 vCPUs (AMD EPYC).", "test of whether clusters break a slab's bonds, on the learned potential PET-MAD-S v1.6.0 (51 atoms): 67 s on 4 vCPUs (Intel Xeon).", "test of whether clusters break a slab's bonds, on the learned potential PET-OMat-S v1.0.0 (51 atoms): 83 s on 4 vCPUs (Intel Xeon).", "drawing of a cluster's random starts, 14 runs (48 to 53 atoms): 2 to 6 s each on 4 vCPUs (AMD EPYC, Intel Xeon).", "PBEsol relaxation of a clean slab, 2 runs (47 atoms): 14 to 40 s each on 16 vCPUs (AMD EPYC).", "rev-vdW-DF2 relaxation of a clean slab, 2 runs (47 atoms): 23 to 50 s each on 16 vCPUs (AMD EPYC).", "r²SCAN+rVV10 single point of a clean slab, with the search for lower states, in the DFT code (47 atoms): 124 s on 16 vCPUs (AMD EPYC).", "r²SCAN+rVV10 states of a free atom in the DFT code (1 atoms): 34 s on 8 vCPUs (AMD EPYC).", "r²SCAN+rVV10 relaxation of a bulk metal in the DFT code (2 atoms): 15 s on 8 vCPUs (AMD EPYC).", "r²SCAN+rVV10 single point of a clean slab, for its band edges, in the DFT code (47 atoms): 10 s on one H200.", "PBEsol single point of a clean slab, with the search for lower states, in the DFT code (47 atoms): 35 s on 16 vCPUs (AMD EPYC).", "PBEsol states of a free atom in the DFT code (1 atoms): 11 s on 8 vCPUs (AMD EPYC).", "PBEsol relaxation of a bulk metal in the DFT code (2 atoms): 9 s on 8 vCPUs (AMD EPYC).", "rev-vdW-DF2 single point of a clean slab, with the search for lower states, in the DFT code (47 atoms): 39 s on 16 vCPUs (AMD EPYC).", "rev-vdW-DF2 states of a free atom in the DFT code (1 atoms): 17 s on 8 vCPUs (AMD EPYC).", "rev-vdW-DF2 relaxation of a bulk metal in the DFT code (2 atoms): 11 s on 8 vCPUs (AMD EPYC).", "HSE06+D3(BJ) single point of a clean slab, with the search for lower states, in the DFT code (47 atoms): 30 s on one H100.", "HSE06+D3(BJ) states of a free atom in the DFT code (1 atoms): 40 s on 8 vCPUs (AMD EPYC 9755).", "HSE06+D3(BJ) single point of a clean slab, for its band edges, in the DFT code (47 atoms): 10 s on one H100."]}